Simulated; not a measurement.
{"material": "P4₂/nmc ZrO₂(100) on P6₃mc AlN(11-20)", "family": "junctions of semiconductors and insulators", "design": {"substrate": "AlN", "film": "ZrO2 P4_2/nmc", "fit": 1}, "method": "One abrupt interface between two stoichiometric slabs in vacuum, at 0 K, with the film strained to the substrate. Indices are on the axes of each space group's standard setting. Each crystal was relaxed beforehand in r²SCAN+rVV10 in VASP. The learned potential PET-MAD ranked its faces and endings, and with D3 chose the arrangement, and but for magnetic metals and some other magnets set the film's thinning and inner displacements and each slab's far face, which DFT holds as they are. r²SCAN+rVV10 in our DFT code (PAW, 480 eV, dipole correction) relaxed up to 6 Å on each side of the interface, and the same atoms of each slab alone, for up to three pairs of endings. The values are those of the pair with the highest work of separation less the cost of its two cuts, which is the potential's less what the bare slabs gain in DFT. Band edges are those of the unstrained bulk crystals in HSE06, plus any spin–orbit shift from r²SCAN in VASP, lined up by the atoms' potentials in each slab's middle, and followed to the interface along any field there.", "check_against_measurements": {"summary": "The valence offsets were compared with published measurements on 103 pairs, whatever face was measured, and the conduction offsets on 40, many of them derived from measured gaps. They were 0.91 and 0.93 eV off (root mean square). Half of the valence offsets were within 0.38 eV, but 19 missed by over 1 eV, and the worst by 3.9 eV. Sorted afterwards, those with a face that is said to be made neutral by a partly filled plane, or with a warning of a field, did no better than predicting no change, and those with a gap of over 6 eV were about 1.2 eV off. The work and the dipole are unchecked. About a fifth of the library was added after this comparison: most of its magnets, ordered alloys and semimetals, every crystal of over 24 atoms, and those with Pr, Nd or a noble gas.", "properties": {"valence offset": {"bar": "missed, with a mean error in a change of 0.92 eV, against a bar of 0.35 and 1.76 for predicting no change", "least_change_taken_as_resolved": "0.95 eV"}, "conduction offset": {"bar": "missed, with a mean error in a change of 0.70 eV, against a bar of 0.35 and 1.42 for predicting no change", "least_change_taken_as_resolved": "0.95 eV"}}}, "warnings": ["Nothing tests how far the two crystals would react in time, or whether this interface could be grown. Other faces, endings or oxygen contents can give very different values."], "caution": "Some of these results are doubtful; see the notes after them.", "substrate": {"formula": "AlN", "space_group": "P6_3mc", "lattice_lengths_A": [3.102, 3.102, 4.972], "face": "(11-20)", "cells_in_the_ending": 1, "outer_planes_before_relaxing": "Al₂N₂, Al₂N₂ at 1.6 Å", "on_the_relaxed_bare_face": "each element's outermost atom lies at a depth of 0.0 Å for N and 0.2 Å for Al", "hse06_gap_eV": 5.64, "r2scan_rvv10_gap_without_spin_orbit_coupling_eV": 4.88, "spin_orbit_coupling_included": false, "bare_ionisation_energy_eV": 6.85, "bare_electron_affinity_eV": 1.2}, "film": {"formula": "ZrO2", "space_group": "P4_2/nmc", "lattice_lengths_A": [3.596, 3.596, 5.201], "face": "(100)", "cells_in_the_ending": 1, "outer_planes_before_relaxing": "ZrO₂, ZrO₂ at 1.8 Å", "on_the_relaxed_bare_face": "each element's outermost atom lies at a depth of 0.0 Å for O and 0.3 Å for Zr", "note": "The lattice lengths are the unstrained crystal's, and the bare levels the strained film's.", "hse06_gap_eV": 5.69, "r2scan_rvv10_gap_without_spin_orbit_coupling_eV": 4.58, "spin_orbit_coupling_included": true, "bare_ionisation_energy_eV": 6.83, "bare_electron_affinity_eV": 1.13}, "fit": "3 cells of ZrO₂(100) on 2 of AlN(11-20), with [001] along [0001], in 53.4 Å² and 195 atoms; the film is strained by −0.4% and −4.4% in the plane and +1.2% along its normal", "values": {"valence_offset_eV": -1.68, "conduction_offset_eV": -1.63, "work_of_separation_J_per_m2": 2.07, "shortest_distance_across_A": 1.79, "interface_dipole_eV": -1.7, "alignment": "staggered (type II), with the lower conduction edge in ZrO₂ and the higher valence edge in AlN"}, "standard_errors": {}, "definitions": {"valence_offset_eV": "The film's valence edge less the substrate's.", "conduction_offset_eV": "The film's conduction edge less the substrate's.", "work_of_separation_J_per_m2": "The energy to part the interface into two relaxed slabs, with the film still strained.", "shortest_distance_across_A": "The shortest distance between an atom of the substrate and one of the film.", "interface_dipole_eV": "How far joining raises the film's levels against the substrate's, from where a common vacuum level puts them."}, "search": ["the learned potential PET-MAD, with D3's dispersion, relaxed 32 placings, and has a work of separation of 2.16 J/m² for this one", "AlN ends, before relaxing and in one cell of its face, in Al₂N₂, Al₂N₂ at 1.6 Å", "ZrO₂ ends, before relaxing and in one cell of its face, in ZrO₂, ZrO₂ at 1.8 Å"], "other_endings": [], "bonding": "shortest distance across 1.79 Å (O–Al, the film's atom first); contacts within 1.17 times their covalent radii and 0.7 Å of both atoms' shortest: O–Al 7.5 per nm² at 1.79–1.85 Å, Zr–N 5.6 per nm² at 2.25–2.34 Å", "structure": {"cell_A": [[4.972, 0.0, 0.0], [0.0, 10.744, 0.0], [0.0, 0.0, 50.4]], "symbols": "Al Al N N Al Al N N Al Al N N Al Al N N Al Al N N Al Al N N Al Al N N Al Al N N Al Al N N Al Al N N Al Al N N Al Al N N Al Al N N Al Al N N Al Al N N Al Al N N Al Al N N Al Al N N Al Al N N Al Al N N Al Al N N Al Al N N Al Al N N Al Al N N Zr O O Zr O O Zr O O Zr O O Zr O O Zr O O Zr O O Zr O O Zr O O Zr O O Zr O O Zr O O Zr O O Zr O O Zr O O Zr O O Zr O O Zr O O Zr O O Zr O O Zr O O Zr O O Zr O O Zr O O Zr O O Zr O O Zr O O Zr O O Zr O O Zr O O Zr O O Zr O O Zr O O", "substrate_atoms": 96, "positions_from_the_learned_potential_A": [[4.87, 0.73, 6.67], [2.38, 4.64, 6.67], [3.11, 0.9, 6.5], [0.62, 4.48, 6.5], [0.0, 3.57, 7.99], [2.49, 1.8, 7.99], [3.08, 3.58, 8.02], [0.59, 1.79, 8.02], [4.96, 0.89, 9.6], [2.48, 4.48, 9.6], [3.06, 0.91, 9.58], [0.58, 4.47, 9.58], [4.96, 3.58, 11.13], [2.48, 1.79, 11.13], [3.07, 3.58, 11.13], [0.58, 1.79, 11.13], [4.96, 0.9, 12.68], [2.48, 4.48, 12.68], [3.07, 0.9, 12.68], [0.58, 4.48, 12.68], [4.96, 3.58, 14.23], [2.48, 1.79, 14.23], [3.07, 3.58, 14.23], [0.58, 1.79, 14.23], [4.96, 0.9, 15.78], [2.48, 4.48, 15.78], [3.07, 0.9, 15.78], [0.58, 4.48, 15.78], [4.96, 3.58, 17.33], [2.48, 1.79, 17.33], [3.07, 3.58, 17.33], [0.58, 1.79, 17.33], [4.97, 0.89, 18.9], [2.47, 4.48, 18.87], [3.07, 0.89, 18.86], [0.58, 4.48, 18.87], [4.95, 3.56, 20.42], [2.49, 1.8, 20.39], [3.06, 3.59, 20.39], [0.59, 1.76, 20.45], [0.03, 0.89, 22.09], [2.45, 4.49, 21.97], [3.12, 0.86, 21.89], [0.56, 4.48, 21.93], [4.82, 3.61, 23.44], [2.54, 1.85, 23.3], [3.01, 3.57, 23.41], [0.67, 1.93, 23.52], [4.87, 6.11, 6.67], [2.38, 10.01, 6.67], [3.11, 6.27, 6.5], [0.62, 9.85, 6.5], [0.0, 8.94, 7.99], [2.49, 7.18, 7.99], [3.08, 8.95, 8.02], [0.59, 7.16, 8.02], [4.96, 6.26, 9.6], [2.48, 9.85, 9.6], [3.06, 6.28, 9.58], [0.58, 9.84, 9.58], [4.96, 8.95, 11.13], [2.48, 7.17, 11.13], [3.07, 8.95, 11.13], [0.58, 7.16, 11.13], [4.96, 6.27, 12.68], [2.48, 9.85, 12.68], [3.07, 6.27, 12.68], [0.58, 9.85, 12.68], [4.96, 8.95, 14.23], [2.48, 7.16, 14.23], [3.07, 8.95, 14.23], [0.58, 7.16, 14.23], [4.96, 6.27, 15.78], [2.48, 9.85, 15.78], [3.07, 6.27, 15.78], [0.58, 9.85, 15.78], [4.96, 8.95, 17.33], [2.48, 7.16, 17.33], [3.07, 8.95, 17.33], [0.58, 7.16, 17.33], [4.96, 6.27, 18.88], [2.48, 9.85, 18.89], [3.07, 6.27, 18.87], [0.58, 9.84, 18.91], [4.97, 8.96, 20.49], [2.48, 7.17, 20.4], [3.07, 8.96, 20.44], [0.59, 7.17, 20.42], [0.02, 6.23, 21.97], [2.47, 9.87, 21.98], [3.1, 6.3, 21.94], [0.57, 9.8, 22.15], [4.86, 8.68, 23.67], [2.52, 7.3, 23.39], [3.02, 9.09, 23.57], [0.69, 6.99, 23.52], [1.39, 9.78, 43.6], [0.27, 0.83, 43.9], [2.68, 0.83, 43.84], [3.9, 0.83, 42.21], [0.1, 9.78, 42.02], [2.59, 9.78, 41.99], [1.6, 9.78, 40.1], [0.6, 0.83, 40.12], [3.09, 0.83, 40.2], [4.11, 0.83, 38.36], [0.2, 9.78, 38.36], [2.67, 9.78, 38.36], [1.63, 9.78, 36.54], [0.58, 0.82, 36.54], [3.07, 0.82, 36.54], [4.11, 0.83, 34.72], [0.2, 9.78, 34.73], [2.67, 9.78, 34.72], [1.63, 9.78, 32.91], [0.58, 0.82, 32.91], [3.07, 0.82, 32.91], [4.11, 0.83, 31.09], [0.2, 9.78, 31.09], [2.67, 9.78, 31.09], [1.61, 9.78, 29.28], [0.51, 0.96, 29.25], [3.0, 0.67, 29.31], [4.21, 0.86, 27.55], [0.06, 9.75, 27.94], [2.74, 9.71, 27.11], [1.97, 10.05, 25.34], [0.61, 0.68, 26.05], [2.89, 1.13, 24.96], [1.39, 2.62, 43.6], [0.27, 4.41, 43.9], [2.68, 4.41, 43.84], [3.9, 4.41, 42.21], [0.1, 2.62, 42.02], [2.59, 2.62, 41.99], [1.6, 2.62, 40.1], [0.6, 4.41, 40.12], [3.09, 4.41, 40.2], [4.11, 4.41, 38.36], [0.2, 2.62, 38.36], [2.67, 2.62, 38.36], [1.63, 2.61, 36.54], [0.58, 4.4, 36.54], [3.07, 4.4, 36.54], [4.11, 4.41, 34.72], [0.2, 2.62, 34.73], [2.67, 2.62, 34.72], [1.63, 2.61, 32.91], [0.58, 4.4, 32.91], [3.07, 4.4, 32.91], [4.11, 4.41, 31.09], [0.2, 2.62, 31.09], [2.67, 2.62, 31.09], [1.63, 2.67, 29.26], [0.55, 4.45, 29.29], [3.05, 4.38, 29.2], [3.94, 4.45, 27.36], [0.19, 2.8, 27.39], [2.66, 2.31, 27.46], [1.44, 2.57, 25.66], [0.22, 4.26, 25.11], [2.46, 4.36, 26.09], [1.39, 6.2, 43.6], [0.27, 7.99, 43.9], [2.68, 7.99, 43.84], [3.9, 7.99, 42.21], [0.1, 6.2, 42.02], [2.59, 6.2, 41.99], [1.6, 6.2, 40.1], [0.6, 7.99, 40.12], [3.09, 7.99, 40.2], [4.11, 7.99, 38.36], [0.2, 6.2, 38.36], [2.67, 6.2, 38.36], [1.63, 6.2, 36.54], [0.58, 7.99, 36.54], [3.07, 7.98, 36.54], [4.11, 7.99, 34.72], [0.2, 6.2, 34.73], [2.67, 6.2, 34.72], [1.63, 6.2, 32.91], [0.58, 7.99, 32.91], [3.07, 7.98, 32.91], [4.11, 7.99, 31.09], [0.2, 6.2, 31.09], [2.67, 6.2, 31.09], [1.64, 6.18, 29.3], [0.48, 7.83, 29.22], [3.01, 8.15, 29.27], [4.1, 8.01, 27.47], [0.11, 6.17, 27.18], [2.59, 6.45, 27.52], [1.37, 6.01, 25.55], [0.36, 8.77, 25.43], [3.05, 6.89, 25.04]], "relaxed_positions_A": [[4.87, 0.73, 6.67], [2.38, 4.64, 6.67], [3.11, 0.9, 6.5], [0.62, 4.48, 6.5], [0.0, 3.57, 7.99], [2.49, 1.8, 7.99], [3.08, 3.58, 8.02], [0.59, 1.79, 8.02], [4.96, 0.89, 9.6], [2.48, 4.48, 9.6], [3.06, 0.91, 9.58], [0.58, 4.47, 9.58], [4.96, 3.58, 11.13], [2.48, 1.79, 11.13], [3.07, 3.58, 11.13], [0.58, 1.79, 11.13], [4.96, 0.9, 12.68], [2.48, 4.48, 12.68], [3.07, 0.9, 12.68], [0.58, 4.48, 12.68], [4.96, 3.58, 14.23], [2.48, 1.79, 14.23], [3.07, 3.58, 14.23], [0.58, 1.79, 14.23], [4.96, 0.9, 15.78], [2.48, 4.48, 15.78], [3.07, 0.9, 15.78], [0.58, 4.48, 15.78], [4.96, 3.58, 17.33], [2.48, 1.79, 17.33], [3.07, 3.58, 17.33], [0.58, 1.79, 17.33], [4.97, 0.89, 18.9], [2.47, 4.48, 18.87], [3.07, 0.89, 18.87], [0.58, 4.47, 18.88], [4.95, 3.56, 20.42], [2.48, 1.8, 20.4], [3.05, 3.59, 20.41], [0.59, 1.76, 20.46], [0.03, 0.9, 22.1], [2.44, 4.49, 21.98], [3.11, 0.86, 21.91], [0.55, 4.47, 21.95], [4.8, 3.62, 23.46], [2.52, 1.85, 23.31], [2.99, 3.57, 23.44], [0.66, 1.93, 23.55], [4.87, 6.11, 6.67], [2.38, 10.01, 6.67], [3.11, 6.27, 6.5], [0.62, 9.85, 6.5], [0.0, 8.94, 7.99], [2.49, 7.18, 7.99], [3.08, 8.95, 8.02], [0.59, 7.16, 8.02], [4.96, 6.26, 9.6], [2.48, 9.85, 9.6], [3.06, 6.28, 9.58], [0.58, 9.84, 9.58], [4.96, 8.95, 11.13], [2.48, 7.17, 11.13], [3.07, 8.95, 11.13], [0.58, 7.16, 11.13], [4.96, 6.27, 12.68], [2.48, 9.85, 12.68], [3.07, 6.27, 12.68], [0.58, 9.85, 12.68], [4.96, 8.95, 14.23], [2.48, 7.16, 14.23], [3.07, 8.95, 14.23], [0.58, 7.16, 14.23], [4.96, 6.27, 15.78], [2.48, 9.85, 15.78], [3.07, 6.27, 15.78], [0.58, 9.85, 15.78], [4.96, 8.95, 17.33], [2.48, 7.16, 17.33], [3.07, 8.95, 17.33], [0.58, 7.16, 17.33], [4.96, 6.27, 18.89], [2.48, 9.85, 18.89], [3.07, 6.27, 18.87], [0.58, 9.84, 18.92], [4.97, 8.96, 20.5], [2.48, 7.17, 20.41], [3.06, 8.96, 20.45], [0.59, 7.17, 20.44], [0.01, 6.23, 21.97], [2.47, 9.87, 21.99], [3.1, 6.29, 21.95], [0.57, 9.79, 22.17], [4.86, 8.68, 23.68], [2.51, 7.29, 23.39], [3.02, 9.08, 23.59], [0.68, 6.97, 23.54], [1.39, 9.79, 43.62], [0.27, 0.83, 43.92], [2.68, 0.83, 43.86], [3.9, 0.83, 42.23], [0.09, 9.79, 42.04], [2.58, 9.79, 42.01], [1.59, 9.79, 40.12], [0.59, 0.83, 40.15], [3.08, 0.84, 40.22], [4.11, 0.83, 38.38], [0.19, 9.79, 38.38], [2.67, 9.79, 38.38], [1.63, 9.78, 36.56], [0.57, 0.83, 36.56], [3.07, 0.83, 36.57], [4.11, 0.83, 34.75], [0.19, 9.79, 34.75], [2.67, 9.79, 34.75], [1.63, 9.78, 32.93], [0.57, 0.83, 32.93], [3.07, 0.83, 32.93], [4.11, 0.83, 31.11], [0.19, 9.79, 31.11], [2.67, 9.79, 31.11], [1.62, 9.79, 29.29], [0.52, 0.96, 29.28], [3.01, 0.68, 29.32], [4.22, 0.87, 27.56], [0.08, 9.75, 27.94], [2.75, 9.72, 27.13], [1.98, 10.04, 25.35], [0.6, 0.68, 26.06], [2.88, 1.12, 24.96], [1.39, 2.62, 43.62], [0.27, 4.41, 43.92], [2.68, 4.42, 43.86], [3.9, 4.41, 42.23], [0.09, 2.62, 42.04], [2.58, 2.62, 42.01], [1.59, 2.62, 40.12], [0.59, 4.42, 40.15], [3.08, 4.42, 40.22], [4.11, 4.42, 38.38], [0.19, 2.63, 38.38], [2.67, 2.63, 38.38], [1.63, 2.62, 36.56], [0.57, 4.41, 36.56], [3.07, 4.41, 36.57], [4.11, 4.42, 34.75], [0.19, 2.63, 34.75], [2.67, 2.63, 34.75], [1.63, 2.62, 32.93], [0.57, 4.41, 32.93], [3.07, 4.41, 32.93], [4.11, 4.42, 31.11], [0.19, 2.63, 31.11], [2.67, 2.63, 31.11], [1.63, 2.68, 29.26], [0.56, 4.46, 29.32], [3.05, 4.38, 29.21], [3.92, 4.47, 27.34], [0.19, 2.8, 27.42], [2.68, 2.33, 27.46], [1.43, 2.57, 25.66], [0.18, 4.26, 25.13], [2.43, 4.38, 26.1], [1.39, 6.21, 43.62], [0.27, 8.0, 43.92], [2.68, 8.0, 43.86], [3.9, 8.0, 42.23], [0.09, 6.21, 42.04], [2.58, 6.21, 42.01], [1.59, 6.21, 40.12], [0.59, 8.0, 40.15], [3.08, 8.0, 40.22], [4.11, 8.0, 38.38], [0.19, 6.21, 38.38], [2.67, 6.21, 38.38], [1.63, 6.2, 36.56], [0.57, 7.99, 36.56], [3.07, 7.99, 36.57], [4.11, 8.0, 34.75], [0.19, 6.21, 34.75], [2.67, 6.21, 34.75], [1.63, 6.2, 32.93], [0.57, 7.99, 32.93], [3.07, 7.99, 32.93], [4.11, 8.0, 31.11], [0.19, 6.21, 31.11], [2.67, 6.21, 31.11], [1.64, 6.19, 29.3], [0.49, 7.84, 29.25], [3.02, 8.16, 29.29], [4.12, 8.02, 27.5], [0.15, 6.18, 27.2], [2.64, 6.44, 27.55], [1.33, 6.03, 25.53], [0.37, 8.77, 25.45], [3.04, 6.88, 25.05]], "largest_force_eV_per_A": 0.047}, "notes_on_the_results": {"warnings": ["The joined cell has rearranged, moving an atom of O in ZrO₂ by 1.3 Å, and another search could end elsewhere.", "The crystals have begun to react or mix, and the values include that. These atoms have lost at least half of their shortest bonds to their own crystal, and are bonded to the other: 1 O of ZrO₂ (from Zr to Al)."]}, "run_times": ["structure search with the learned potential PET-MAD and D3 (195 atoms): 510 s on 16 vCPUs (Intel Xeon).", "r²SCAN+rVV10 potentials and edges of a bulk crystal in our DFT code, 2 runs (4 to 6 atoms): 4 s each on 16 vCPUs (AMD EPYC).", "HSE06 band edges of a bulk crystal in our DFT code, 2 runs (4 to 6 atoms): 6 to 8 s each on 16 vCPUs (AMD EPYC, Intel Xeon).", "r²SCAN+rVV10 relaxation of a slab in our DFT code, 3 runs (96 to 195 atoms): 59 to 712 s each on 16 vCPUs (AMD EPYC).", "r²SCAN+rVV10 single point of a slab in our DFT code, 3 runs (96 to 195 atoms): 27 to 235 s each on 16 vCPUs (AMD EPYC, Intel Xeon)."]}